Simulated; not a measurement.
{"property": "segregation of a dopant, solute or vacancy to a planar fault", "host": "Ru", "host_structure": "hcp", "fault": "coherent twin boundary on (1 0 -1 1)", "guest": "Mo on a site of Ru", "series": ["Guests on sites of Ru at the coherent twin boundary on (1 0 -1 1) in hcp Ru"], "definition": "A segregation energy is that of the cell with the guest at a site, less that with it at the reference, 8.4 Å from the fault's middle. A negative one means that the fault binds the guest. The crystal is mirrored across the boundary.", "method": "r²SCAN, with plane waves and PAW, in a fixed periodic cell of 252 sites, in which the faults lie 19 Å apart and the guest 9.7 Å from its images. The learned potential PET-MAD, which knows no charge, relaxed 15 starts, with the guest or its neighbours pushed off each site. r²SCAN relaxed every atom, from each ideal site, keeping each start's symmetry. The plane waves faded out smoothly about a cutoff of 450 eV, with Gaussian smearing of 0.2 eV, and energies are taken to zero width. It was relaxed on 4×3×1 k-points, and its energy is on 7×6×1 (generalised). The DFT code's search for lower electronic states ran on each final structure, on the coarser mesh, and included magnetic ones. PBEsol and RPBE repeated the main sites as single points on r²SCAN's structures, at 360 and 360 eV. The structures were scaled by 0.996 for PBEsol and 1.011 for RPBE, which brings the pure host to that functional's own volume. There is no spin–orbit coupling, and no vibration or temperature. Neighbours are listed out to 3.22 Å, or to 1.22 times the nearest one's distance if that is more.", "known_errors": "These segregation energies haven't been checked against measurements. Wider or longer cells, or denser k-meshes, moved the energies of ten substitutional solutes in nonmagnetic elemental metals by 0.005 eV (5%) on average, and at most by 0.02. Larger cells weren't tried in compounds. A search with three times the starts and no symmetry changed one of 13 cases drawn at random, none of them an interstitial, by over 0.01 eV. That was Ni in TiN, by 0.06, which can leave its site in several directions. A metal's expansion is an estimate, corrected by the finer mesh's stress and a guessed stiffness, and can differ by 0.05 Å from its relaxed structure's.", "segregation_energy_on_the_tighter_site_in_the_fault's_middle_plane_eV": {"r2SCAN": 0.11, "PBEsol": 0.123, "RPBE": 0.104}, "agreement": "The methods agree on the sign. They span 0.019, or 17% of their mean size.", "lowest_site_near_the_fault": {"height_ang": 0.0, "segregation_energy_eV": {"r2SCAN": -0.201, "PBEsol": -0.213, "RPBE": -0.182}}, "sites": [{"height_ang": 0.0, "segregation_energy_eV": {"r2SCAN": 0.11, "PBEsol": 0.123, "RPBE": 0.104}, "r2SCAN": {"without_the_guest": {"neighbours_ang": "2 Ru at 2.526, 4 Ru at 2.610, 2 Ru at 2.617, 1 Ru at 2.623, 2 Ru at 2.704", "bader_charge_e": 0.0}, "neighbours_ang": "2 Ru at 2.519, 2 Ru at 2.611, 4 Ru at 2.640, 1 Ru at 2.658, 2 Ru at 2.719", "move_off_the_site_ang": 0.02, "bader_charge_e": 0.84, "segregation_on_the_coarser_mesh_eV": 0.089}}, {"height_ang": 0.0, "segregation_energy_eV": {"r2SCAN": -0.201, "PBEsol": -0.213, "RPBE": -0.182}, "r2SCAN": {"without_the_guest": {"neighbours_ang": "2 Ru at 2.617, 1 Ru at 2.623, 2 Ru at 2.704, 4 Ru at 2.726, 4 Ru at 2.886", "bader_charge_e": 0.0}, "neighbours_ang": "2 Ru at 2.624, 1 Ru at 2.639, 2 Ru at 2.713, 4 Ru at 2.738, 4 Ru at 2.895", "move_off_the_site_ang": 0.01, "bader_charge_e": 0.85, "segregation_on_the_coarser_mesh_eV": -0.218}}, {"height_ang": -1.89, "segregation_energy_eV": {"r2SCAN": 0.002}, "r2SCAN": {"without_the_guest": {"neighbours_ang": "3 Ru at 2.609, 1 Ru at 2.675, 2 Ru at 2.685, 2 Ru at 2.704, 2 Ru at 2.716, 2 Ru at 2.726", "bader_charge_e": -0.01}, "neighbours_ang": "1 Ru at 2.601, 2 Ru at 2.634, 1 Ru at 2.682, 2 Ru at 2.707, 4 Ru at 2.716, 2 Ru at 2.736", "move_off_the_site_ang": 0.02, "bader_charge_e": 0.84, "segregation_on_the_coarser_mesh_eV": -0.014}}, {"height_ang": -8.07, "segregation_energy_eV": {"r2SCAN": 0.021}, "r2SCAN": {"without_the_guest": {"neighbours_ang": "6 Ru at 2.642, 6 Ru at 2.705", "bader_charge_e": 0.0}, "neighbours_ang": "5 Ru at 2.650, 1 Ru at 2.655, 6 Ru at 2.719", "move_off_the_site_ang": 0.0, "bader_charge_e": 0.85, "segregation_on_the_coarser_mesh_eV": 0.019}}, {"height_ang": -8.41, "role": "the reference", "stands_at_eV": 0.0, "r2SCAN": {"without_the_guest": {"neighbours_ang": "6 Ru at 2.643, 4 Ru at 2.702, 2 Ru at 2.705", "bader_charge_e": 0.0}, "neighbours_ang": "6 Ru at 2.652, 4 Ru at 2.715, 2 Ru at 2.722", "move_off_the_site_ang": 0.0, "bader_charge_e": 0.85}}], "relaxation_volume_at_the_reference_from_the_cell's_pressure_r2SCAN_ang3": 2.0, "clean_fault_r2SCAN": {"energy_mJ_per_m2": 589, "expansion_along_the_normal_ang": 0.06, "volume_for_each_site_ang3": 13.55}, "perfect_crystal_r2SCAN": {"space_group": "P6_3/mmc (194)", "unstrained_cell_to_which_the_indices_refer": {"a_ang": 2.704, "b_ang": 2.704, "c_ang": 4.263, "alpha": 90.0, "beta": 90.0, "gamma": 120.0}, "bulk_modulus_at_fixed_shape_and_sites_GPa": 338}, "structures_r2SCAN": {"about": "The atoms are those nearest the guest, in Å from it, with z along the fault's normal.", "cell_ang": [[0.0, -9.727, 0.0], [9.465, 4.864, 0.0], [0.0, 0.0, 37.078]], "at_a_height_of_0.0_ang": ["Mo 0.000 0.000 0.000", "Ru 0.000 -1.072 -2.279", "Ru 0.000 -1.072 2.279", "Ru 1.362 -2.228 0.000", "Ru -1.362 -2.228 0.000", "Ru 1.372 1.218 -1.899", "Ru 1.372 1.218 1.899", "Ru -1.372 1.218 -1.899", "Ru -1.372 1.218 1.899", "Ru 0.000 2.658 0.000", "Ru 2.719 0.018 0.000", "Ru -2.719 0.018 0.000", "Ru 2.703 -1.072 -2.277", "Ru 2.703 -1.072 2.277", "Ru -2.703 -1.072 -2.277", "Ru -2.703 -1.072 2.277", "Ru -2.699 2.630 0.000", "Ru 2.699 2.630 0.000", "Ru 0.000 -3.651 -1.882", "Ru 0.000 -3.651 1.882", "Ru 1.353 0.048 -4.301", "Ru 1.353 0.048 4.301", "Ru -1.353 0.048 -4.301", "Ru -1.353 0.048 4.301", "Ru 0.000 2.298 -3.973", "Ru 0.000 2.298 3.973", "Ru -1.352 3.790 -2.276", "Ru -1.352 3.790 2.276", "Ru 1.352 3.790 -2.276", "Ru 1.352 3.790 2.276"], "at_the_reference": ["Mo 0.000 0.000 0.000", "Ru 1.360 2.249 0.340", "Ru -1.360 2.249 0.340", "Ru 0.000 -2.628 0.347", "Ru 0.000 1.118 2.405", "Ru -1.359 -1.492 -1.722", "Ru 1.359 -1.492 -1.722", "Ru -1.365 -1.128 2.056", "Ru 1.365 -1.128 2.056", "Ru 2.717 -0.002 0.006", "Ru -2.717 -0.002 0.006", "Ru 1.354 1.136 -2.069", "Ru -1.354 1.136 -2.069", "Ru -2.701 -2.612 0.339", "Ru 2.701 -2.612 0.339", "Ru 2.701 1.118 2.394", "Ru -2.701 1.118 2.394", "Ru 0.000 -0.365 -3.762", "Ru 0.000 3.372 -1.712", "Ru 0.000 3.731 2.042", "Ru 0.000 -3.727 -2.052", "Ru 1.353 -0.012 4.441", "Ru -1.353 -0.012 4.441", "Ru -1.353 -3.747 2.396", "Ru 1.353 -3.747 2.396", "Ru 4.057 2.248 0.342", "Ru -2.704 -0.368 -3.767", "Ru 2.704 -0.368 -3.767", "Ru -4.057 2.248 0.342", "Ru -4.058 -1.492 -1.715"]}, "run_times": ["r²SCAN relaxation of the perfect crystal, in the DFT code (2 atoms): 19 s on 8 vCPUs (AMD EPYC).", "a search of a boundary's structures on the learned potential PET-MAD (36 atoms): 39 s on 16 vCPUs (Intel Xeon).", "r²SCAN relaxation of a fault, with single points of it and of the perfect crystal, in the DFT code (36 atoms): 875 s on 16 vCPUs (AMD EPYC).", "a search of a guest's sites and forms on the learned potential PET-MAD (252 atoms): 89 s on 16 vCPUs (Intel Xeon).", "r²SCAN runs of the wide cell without a guest, in the DFT code, 2 runs (252 atoms): 716 to 3,319 s each on 16 vCPUs (Intel Xeon, Intel Xeon 6975P-C).", "r²SCAN relaxation and single point of a guest at one site, in the DFT code, 5 runs (252 atoms): 2,651 to 9,953 s each on 32 vCPUs (AMD EPYC, AMD EPYC 9755, Intel Xeon).", "PBEsol search for the perfect crystal's volume, in the DFT code (2 atoms): 7 s on 8 vCPUs (AMD EPYC).", "PBEsol single points on r²SCAN's structures, in the DFT code (252 atoms): 2,152 s on 32 vCPUs (AMD EPYC 9755).", "PBEsol single points on r²SCAN's structures, in the DFT code, 2 runs (252 atoms): 70 to 73 s each on one H100.", "RPBE search for the perfect crystal's volume, in the DFT code (2 atoms): 9 s on 8 vCPUs (AMD EPYC).", "RPBE single points on r²SCAN's structures, in the DFT code, 3 runs (252 atoms): 54 to 74 s each on one H100."]}